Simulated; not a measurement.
{"formula": "TiVAl6", "space_group": "P4/mmm", "property": "Bader charges", "method": {"name": "r²SCAN, with Bader's analysis of the density", "program": "our DFT code", "known_error": "In our tests on over 100 crystals, our DFT code's and VASP's mean charges of an element differed by 0.01 e in the median, and by about 0.3 e at most, in perchlorates, where our DFT code's match a calculation with all the electrons."}, "notes": ["Sites are numbered by element in the order of the structure's list, and are given only where an element's atoms differ by 0.05 e or more.", "A Bader charge is not an oxidation state: in a salt it's usually smaller, and in an alloy it also counts how the atoms share the space.", "Our own script averages the atoms' charges, and gives any maximum of the density on a bond between two like atoms of a non-metal or metalloid to those atoms.", "Electrons between the atoms, as in an electride, count as an atom's unless the density has a maximum there."], "values": {"mean_charges_e": {"Ti": 0.88, "V": 0.04, "Al": -0.15}, "charges_of_unlike_sites_e": {"Al1": 0.1, "Al2": -0.31, "Al3": -0.18}, "mean_basin_volumes_Å3": {"Ti": 12.0, "V": 14.7, "Al": 15.6}}, "structure": {"cell": {"a": 3.781, "c": 8.417}, "sites": [["Ti", "1a", 0, 0, 0], ["V", "1d", 0.5, 0.5, 0.5], ["Al", "1b", 0, 0, 0.5], ["Al", "1c", 0.5, 0.5, 0], ["Al", "4i", 0, 0.5, 0.255]], "relaxed_in": "r²SCAN", "starting_structure": "a guess, made by putting other elements into another crystal's structure, and relaxing or resizing it with learned potentials"}, "ground_state": {"method": "r²SCAN", "program": "our DFT code", "energy_above_hull_meV_per_atom": 8, "magnetic_order": "none"}, "run_times": {"this_property": ["Our DFT code, r²SCAN single point with Bader charges (8 atoms, 726 k-points): 17 s on 4 vCPUs (AMD EPYC)."]}}